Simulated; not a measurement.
{"formula": "Nb12PtAu3", "space_group": "Pmmm", "property": "plasma frequency and Fermi velocity", "method": {"name": "r²SCAN", "program": "The DFT code and BoltzTraP2 26.3.1", "known_error": "In our tests on 28 metals, its plasma frequencies missed the measured ones by 13% in the median and were mostly too high, most of all in the magnets Fe and FeSn, at 1.7 and 2.6 times the measured."}, "notes": ["BoltzTraP2 interpolated the bands from 6084 irreducible k-points. The sums over the Fermi surface are at 300 K, without spin–orbit coupling. The plasma frequency is Drude's, unscreened. All electrons are taken to have one mean free path λ, which isn't calculated. Correlations that make electrons heavier are left out."], "values": {"plasma_frequency_eV": 2.71, "rms_fermi_velocity_1e5_m_per_s": 1.81, "resistivity_times_mean_free_path_1e-16_ohm_m2": 13.9, "lowest_plasma_frequency_eV": 2.54, "highest_plasma_frequency_eV": 2.79, "resistivity_times_mean_free_path_along_best_axis_1e-16_ohm_m2": 13.3, "resistivity_times_mean_free_path_along_worst_axis_1e-16_ohm_m2": 15.2}, "structure": {"cell": {"a": 5.202, "b": 5.205, "c": 10.423}, "sites": [["Nb", "2i", 0.2536, 0, 0], ["Nb", "2j", 0.2503, 0, 0.5], ["Nb", "2r", 0, 0.5, 0.1215], ["Nb", "2r", 0, 0.5, 0.3735], ["Nb", "4v", 0.5, 0.2527, 0.248], ["Pt", "1f", 0.5, 0.5, 0], ["Au", "1h", 0.5, 0.5, 0.5], ["Au", "2q", 0, 0, 0.2492]], "relaxed_in": "r²SCAN", "starting_structure": "a guess, made by putting other elements into another crystal's structure, and relaxing or resizing it with learned potentials"}, "ground_state": {"method": "r²SCAN", "program": "dft", "energy_above_hull_meV_per_atom": 9, "magnetic_order": "none"}, "notes_on_the_results": {"notes": ["The plasma frequency is 2.79 eV along a, 2.79 along b and 2.54 along c, with a root mean square of 2.71. On their own k-mesh, these sums have 1.51 states per eV and atom at the Fermi level.", "The resistivity times λ is 13.3 × 10⁻¹⁶ Ω m² along b, 13.3 along a and 15.2 along c, with a harmonic mean of 13.9."]}, "run_times": {"this_property": ["r²SCAN single point with band energies, 19 runs (16 atoms, 180 k-points): from 20 s (bands at 150 k-points) to 65 s (bands at 732 k-points) on 16 vCPUs (AMD EPYC), summing to 15 min.", "BoltzTraP2, band interpolation and Boltzmann transport, 5 runs (16 atoms, 14 bands): from 4 s (64 irreducible k-points) to 31 s (2,197 irreducible k-points) on 4 vCPUs (AMD EPYC), summing to 50 s.", "BoltzTraP2, band interpolation and Boltzmann transport (16 atoms, 14 bands, 6,084 irreducible k-points): 2.4 min on 32 vCPUs (AMD EPYC).", "Together these used 5.3 vCPU-hours."]}}